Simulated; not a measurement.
{"material": "R-3c AlF₃(01-12) on P4₂/mnm SnO₂(100)", "family": "junctions of semiconductors and insulators", "design": {"substrate": "SnO2", "film": "AlF3", "fit": 1}, "method": "One abrupt interface between two stoichiometric slabs in vacuum, at 0 K, with the film strained to the substrate. Indices are on the axes of each space group's standard setting. Each crystal was relaxed beforehand in r²SCAN+rVV10 in VASP. The learned potential PET-MAD ranked its faces and endings, and with D3 chose the arrangement, and but for magnetic metals and some other magnets set the film's thinning and inner displacements and each slab's far face, which DFT holds as they are. r²SCAN+rVV10 in our DFT code (PAW, 480 eV, dipole correction) relaxed up to 6 Å on each side of the interface, and the same atoms of each slab alone, for up to three pairs of endings. The values are those of the pair with the highest work of separation less the cost of its two cuts, which is the potential's less what the bare slabs gain in DFT. Band edges are those of the unstrained bulk crystals in HSE06, plus any spin–orbit shift from r²SCAN in VASP, lined up by the atoms' potentials in each slab's middle, and followed to the interface along any field there.", "check_against_measurements": {"summary": "The valence offsets were compared with published measurements on 103 pairs, whatever face was measured, and the conduction offsets on 40, many of them derived from measured gaps. They were 0.91 and 0.93 eV off (root mean square). Half of the valence offsets were within 0.38 eV, but 19 missed by over 1 eV, and the worst by 3.9 eV. Sorted afterwards, those with a face that is said to be made neutral by a partly filled plane, or with a warning of a field, did no better than predicting no change, and those with a gap of over 6 eV were about 1.2 eV off. The work and the dipole are unchecked. About a fifth of the library was added after this comparison: most of its magnets, ordered alloys and semimetals, every crystal of over 24 atoms, and those with Pr, Nd or a noble gas.", "properties": {"valence offset": {"bar": "missed, with a mean error in a change of 0.92 eV, against a bar of 0.35 and 1.76 for predicting no change", "least_change_taken_as_resolved": "0.95 eV"}, "conduction offset": {"bar": "missed, with a mean error in a change of 0.70 eV, against a bar of 0.35 and 1.42 for predicting no change", "least_change_taken_as_resolved": "0.95 eV"}}}, "known_limit": "Our DFT code often warns that a k-mesh, which is shifted off Γ, lacks the crystal's symmetry. For 107 bulk crystals with that warning, the HSE06 gaps were within 0.1 eV of VASP's. Its effect on the slabs is untested.", "warnings": ["Nothing tests how far the two crystals would react in time, or whether this interface could be grown. Other faces, endings or oxygen contents can give very different values."], "caution": "Some of these results are doubtful; see the notes after them.", "substrate": {"formula": "SnO2", "space_group": "P4_2/mnm", "lattice_lengths_A": [4.752, 4.752, 3.205], "face": "(100)", "cells_in_the_ending": 1, "outer_planes_before_relaxing": "O, Sn at 0.9 Å, O at 1.8 Å, O at 2.4 Å", "on_the_relaxed_bare_face": "each element's outermost atom lies at a depth of 0.0 Å for O and 1.0 Å for Sn", "hse06_gap_eV": 2.85, "r2scan_rvv10_gap_without_spin_orbit_coupling_eV": 1.75, "spin_orbit_coupling_included": true, "bare_ionisation_energy_eV": 9.29, "bare_electron_affinity_eV": 6.43}, "film": {"formula": "AlF3", "space_group": "R-3c", "lattice_lengths_A": [4.795, 4.795, 12.48], "face": "(01-12)", "cells_in_the_ending": 1, "outer_planes_before_relaxing": "F, F₂ at 1.4 Å, Al₂ at 1.7 Å, F₂ at 2.1 Å (the cut goes through a plane of F₂, and leaves it partly filled, with F)", "on_the_relaxed_bare_face": "each element's outermost atom lies at a depth of 0.0 Å for F and 1.6 Å for Al", "note": "The lattice lengths are the unstrained crystal's, and the bare levels the strained film's.", "hse06_gap_eV": 10.75, "r2scan_rvv10_gap_without_spin_orbit_coupling_eV": 9.22, "spin_orbit_coupling_included": false, "bare_ionisation_energy_eV": 13.65, "bare_electron_affinity_eV": 2.9}, "fit": "2 cells of AlF₃(01-12) on 3 of SnO₂(100), with [2-1-10] along [010], in 45.7 Å² and 168 atoms; the film is strained by −0.9% and −3.8% in the plane and −0.2% along its normal", "values": {"valence_offset_eV": -2.33, "conduction_offset_eV": 5.57, "work_of_separation_J_per_m2": 1.35, "shortest_distance_across_A": 1.95, "interface_dipole_eV": 2.04, "alignment": "straddling (type I), with the lower conduction edge in SnO₂ and the higher valence edge in SnO₂"}, "standard_errors": {}, "definitions": {"valence_offset_eV": "The film's valence edge less the substrate's.", "conduction_offset_eV": "The film's conduction edge less the substrate's.", "work_of_separation_J_per_m2": "The energy to part the interface into two relaxed slabs, with the film still strained.", "shortest_distance_across_A": "The shortest distance between an atom of the substrate and one of the film.", "interface_dipole_eV": "How far joining raises the film's levels against the substrate's, from where a common vacuum level puts them."}, "search": ["the learned potential PET-MAD, with D3's dispersion, relaxed 32 placings, and has a work of separation of 1.30 J/m² for this one", "SnO₂ ends, before relaxing and in one cell of its face, in O, Sn at 0.9 Å, O at 1.8 Å, O at 2.4 Å", "AlF₃ ends, before relaxing and in one cell of its face, in F, F₂ at 1.4 Å, Al₂ at 1.7 Å, F₂ at 2.1 Å (the cut goes through a plane of F₂, and leaves it partly filled, with F)"], "other_endings": [], "bonding": "shortest distance across 1.95 Å (Al–O, the film's atom first); contacts within 1.17 times their covalent radii and 0.7 Å of both atoms' shortest: Al–O 4.4 per nm² at 1.95–1.97 Å, F–Sn 4.4 per nm² at 2.03–2.10 Å", "structure": {"cell_A": [[0.0, 4.752, 0.0], [-9.614, 0.0, 0.0], [0.0, 0.0, 53.76]], "symbols": "O Sn O O Sn O O Sn O O Sn O O Sn O O Sn O O Sn O O Sn O O Sn O O Sn O O Sn O O Sn O O Sn O O Sn O O Sn O O Sn O O Sn O O Sn O O Sn O O Sn O O Sn O O Sn O O Sn O O Sn O F F F Al Al F F F F F F Al Al F F F F F F Al Al F F F F F F Al Al F F F F F F Al Al F F F F F F Al Al F F F F F F Al Al F F F F F F Al Al F F F F F F Al Al F F F F F F Al Al F F F F F F Al Al F F F F F F Al Al F F F", "substrate_atoms": 72, "positions_from_the_learned_potential_A": [[-6.41, 1.73, 6.91], [-4.81, 2.32, 7.94], [-6.41, 3.43, 8.8], [-4.81, 0.97, 9.46], [-6.41, 0.01, 10.34], [-4.81, 3.82, 11.25], [-6.41, 1.45, 11.8], [-4.81, 2.38, 12.71], [-6.41, 3.3, 13.64], [-4.81, 0.92, 14.17], [-6.41, 0.0, 15.09], [-4.81, 3.83, 16.01], [-6.41, 1.45, 16.54], [-4.81, 2.38, 17.47], [-6.41, 3.3, 18.39], [-4.81, 0.92, 18.92], [-6.41, 0.0, 19.84], [-4.82, 3.84, 20.8], [-6.39, 1.47, 21.32], [-4.82, 2.38, 22.27], [-6.42, 3.26, 23.31], [-4.82, 0.94, 23.78], [-6.43, 4.73, 24.75], [-4.69, 4.25, 25.9], [-3.21, 1.73, 6.91], [-1.6, 2.32, 7.94], [-3.2, 3.43, 8.8], [-1.6, 0.97, 9.46], [-3.21, 0.01, 10.34], [-1.6, 3.82, 11.25], [-3.2, 1.45, 11.8], [-1.6, 2.38, 12.71], [-3.2, 3.3, 13.64], [-1.6, 0.92, 14.17], [-3.2, 0.0, 15.09], [-1.6, 3.83, 16.01], [-3.2, 1.45, 16.54], [-1.6, 2.38, 17.47], [-3.2, 3.3, 18.39], [-1.6, 0.92, 18.92], [-3.2, 0.0, 19.84], [-1.61, 3.85, 20.76], [-3.24, 1.46, 21.29], [-1.62, 2.4, 22.16], [-3.24, 3.31, 23.13], [-1.61, 0.98, 23.57], [-3.16, 4.75, 24.61], [-1.55, 3.84, 25.31], [-0.0, 1.73, 6.91], [-8.01, 2.32, 7.94], [-9.61, 3.43, 8.8], [-8.01, 0.97, 9.46], [-0.0, 0.01, 10.34], [-8.01, 3.82, 11.25], [-9.61, 1.45, 11.8], [-8.01, 2.38, 12.71], [0.0, 3.3, 13.64], [-8.01, 0.92, 14.17], [0.0, 0.0, 15.09], [-8.01, 3.83, 16.01], [0.0, 1.45, 16.54], [-8.01, 2.38, 17.47], [0.0, 3.3, 18.39], [-8.01, 0.92, 18.92], [0.0, 0.0, 19.84], [-7.99, 3.84, 20.78], [-9.6, 1.45, 21.28], [-7.99, 2.35, 22.2], [-9.57, 3.27, 23.04], [-7.99, 0.92, 23.69], [-0.05, 4.72, 24.41], [-8.29, 4.23, 25.79], [-7.75, 4.46, 46.85], [-6.94, 2.38, 45.51], [-4.57, 2.91, 45.55], [-7.9, 3.92, 45.28], [-5.53, 1.58, 44.91], [-4.08, 0.62, 44.78], [-6.41, 0.07, 44.72], [-5.63, 2.14, 43.28], [-8.05, 3.45, 43.42], [-4.85, 0.09, 42.01], [-7.25, 0.68, 42.02], [-5.77, 1.56, 41.58], [-8.17, 3.94, 41.67], [-6.69, 3.05, 41.24], [-4.29, 2.47, 41.23], [-8.26, 4.46, 39.89], [-5.88, 1.05, 39.89], [-7.45, 2.47, 38.55], [-5.04, 3.05, 38.55], [-8.36, 3.95, 38.17], [-5.96, 1.57, 38.17], [-4.47, 0.68, 37.79], [-6.88, 0.09, 37.78], [-6.05, 2.09, 36.44], [-8.47, 3.43, 36.44], [-5.23, 0.09, 35.1], [-7.64, 0.67, 35.1], [-6.15, 1.57, 34.72], [-8.55, 3.95, 34.72], [-7.07, 3.05, 34.35], [-4.67, 2.47, 34.33], [-8.64, 4.46, 32.99], [-6.26, 1.05, 33.0], [-7.89, 2.48, 31.63], [-5.47, 3.08, 31.71], [-8.79, 3.97, 31.22], [-6.38, 1.59, 31.31], [-4.87, 0.72, 30.93], [-7.28, 0.09, 30.87], [-6.48, 2.09, 29.62], [-9.03, 3.59, 29.45], [-5.74, 0.11, 28.21], [-8.1, 0.77, 28.12], [-6.57, 1.63, 27.9], [-8.92, 4.0, 27.61], [-7.41, 3.13, 27.7], [-5.03, 2.41, 27.61], [-6.62, 1.51, 26.08], [-2.94, 4.46, 46.85], [-2.14, 2.38, 45.51], [-9.38, 2.91, 45.55], [-3.09, 3.92, 45.28], [-0.72, 1.58, 44.91], [-8.89, 0.62, 44.78], [-1.6, 0.07, 44.72], [-0.82, 2.14, 43.28], [-3.24, 3.45, 43.42], [-0.04, 0.09, 42.01], [-2.44, 0.68, 42.02], [-0.96, 1.56, 41.58], [-3.36, 3.94, 41.67], [-1.88, 3.05, 41.24], [-9.09, 2.47, 41.23], [-3.45, 4.46, 39.89], [-1.07, 1.05, 39.89], [-2.64, 2.47, 38.55], [-0.23, 3.05, 38.55], [-3.56, 3.95, 38.17], [-1.15, 1.57, 38.17], [-9.28, 0.68, 37.79], [-2.07, 0.09, 37.78], [-1.24, 2.09, 36.44], [-3.66, 3.43, 36.44], [-0.43, 0.09, 35.1], [-2.83, 0.67, 35.1], [-1.34, 1.57, 34.72], [-3.75, 3.95, 34.72], [-2.26, 3.05, 34.35], [-9.47, 2.47, 34.33], [-3.83, 4.46, 32.99], [-1.45, 1.05, 33.0], [-3.06, 2.47, 31.61], [-0.67, 3.08, 31.62], [-3.98, 3.97, 31.26], [-1.57, 1.58, 31.24], [-0.05, 0.73, 30.92], [-2.47, 0.09, 30.88], [-1.61, 1.99, 29.47], [-4.14, 3.52, 29.56], [-0.81, 0.21, 27.69], [-3.3, 0.71, 28.18], [-1.85, 1.67, 27.69], [-4.26, 4.0, 27.76], [-2.7, 3.21, 27.58], [-0.3, 2.54, 27.27], [-2.5, 1.43, 26.02]], "relaxed_positions_A": [[-6.41, 1.73, 6.91], [-4.81, 2.32, 7.94], [-6.41, 3.43, 8.8], [-4.81, 0.97, 9.46], [-6.41, 0.01, 10.34], [-4.81, 3.82, 11.25], [-6.41, 1.45, 11.8], [-4.81, 2.38, 12.71], [-6.41, 3.3, 13.64], [-4.81, 0.92, 14.17], [-6.41, 0.0, 15.09], [-4.81, 3.83, 16.01], [-6.41, 1.45, 16.54], [-4.81, 2.38, 17.47], [-6.41, 3.3, 18.39], [-4.81, 0.92, 18.92], [-6.41, 0.0, 19.84], [-4.83, 3.83, 20.79], [-6.39, 1.47, 21.3], [-4.82, 2.37, 22.27], [-6.43, 3.27, 23.29], [-4.82, 0.93, 23.76], [-6.43, 4.73, 24.75], [-4.69, 4.23, 25.88], [-3.21, 1.73, 6.91], [-1.6, 2.32, 7.94], [-3.2, 3.43, 8.8], [-1.6, 0.97, 9.46], [-3.21, 0.01, 10.34], [-1.6, 3.82, 11.25], [-3.2, 1.45, 11.8], [-1.6, 2.38, 12.71], [-3.2, 3.3, 13.64], [-1.6, 0.92, 14.17], [-3.2, 0.0, 15.09], [-1.6, 3.83, 16.01], [-3.2, 1.45, 16.54], [-1.6, 2.38, 17.47], [-3.2, 3.3, 18.39], [-1.6, 0.92, 18.92], [-3.2, 0.0, 19.84], [-1.61, 3.83, 20.74], [-3.23, 1.47, 21.28], [-1.62, 2.4, 22.17], [-3.25, 3.33, 23.11], [-1.61, 0.98, 23.56], [-3.16, 4.75, 24.61], [-1.55, 3.8, 25.27], [-0.0, 1.73, 6.91], [-8.01, 2.32, 7.94], [-9.61, 3.43, 8.8], [-8.01, 0.97, 9.46], [-0.0, 0.01, 10.34], [-8.01, 3.82, 11.25], [-9.61, 1.45, 11.8], [-8.01, 2.38, 12.71], [0.0, 3.3, 13.64], [-8.01, 0.92, 14.17], [0.0, 0.0, 15.09], [-8.01, 3.83, 16.01], [0.0, 1.45, 16.54], [-8.01, 2.38, 17.47], [0.0, 3.3, 18.39], [-8.01, 0.92, 18.92], [0.0, 0.0, 19.84], [-7.99, 3.83, 20.77], [-9.61, 1.45, 21.26], [-7.99, 2.35, 22.2], [-9.57, 3.29, 23.02], [-7.99, 0.92, 23.67], [-0.05, 4.71, 24.41], [-8.29, 4.21, 25.77], [-7.76, 4.46, 46.84], [-6.95, 2.38, 45.49], [-4.58, 2.9, 45.54], [-7.9, 3.92, 45.26], [-5.53, 1.58, 44.89], [-4.09, 0.62, 44.76], [-6.41, 0.07, 44.7], [-5.64, 2.13, 43.26], [-8.05, 3.44, 43.4], [-4.86, 0.09, 42.0], [-7.26, 0.68, 42.0], [-5.78, 1.56, 41.56], [-8.17, 3.93, 41.65], [-6.69, 3.05, 41.23], [-4.29, 2.47, 41.21], [-8.27, 4.46, 39.87], [-5.88, 1.05, 39.88], [-7.45, 2.46, 38.53], [-5.05, 3.05, 38.54], [-8.37, 3.94, 38.15], [-5.97, 1.57, 38.15], [-4.48, 0.67, 37.78], [-6.89, 0.09, 37.76], [-6.05, 2.08, 36.43], [-8.48, 3.43, 36.43], [-5.24, 0.09, 35.08], [-7.64, 0.67, 35.09], [-6.16, 1.57, 34.7], [-8.56, 3.94, 34.7], [-7.07, 3.05, 34.33], [-4.67, 2.47, 34.31], [-8.65, 4.46, 32.98], [-6.26, 1.05, 32.98], [-7.89, 2.48, 31.6], [-5.46, 3.07, 31.68], [-8.79, 3.97, 31.21], [-6.38, 1.58, 31.29], [-4.88, 0.7, 30.9], [-7.29, 0.09, 30.85], [-6.48, 2.08, 29.6], [-9.03, 3.58, 29.44], [-5.73, 0.11, 28.18], [-8.09, 0.76, 28.1], [-6.57, 1.63, 27.9], [-8.92, 3.99, 27.62], [-7.41, 3.12, 27.68], [-5.04, 2.41, 27.58], [-6.63, 1.5, 26.07], [-2.95, 4.46, 46.84], [-2.14, 2.38, 45.49], [-9.39, 2.9, 45.54], [-3.1, 3.92, 45.26], [-0.72, 1.58, 44.89], [-8.89, 0.62, 44.76], [-1.61, 0.07, 44.7], [-0.83, 2.13, 43.26], [-3.24, 3.44, 43.4], [-0.05, 0.09, 42.0], [-2.45, 0.68, 42.0], [-0.97, 1.56, 41.56], [-3.36, 3.93, 41.65], [-1.89, 3.05, 41.23], [-9.1, 2.47, 41.21], [-3.46, 4.46, 39.87], [-1.07, 1.05, 39.88], [-2.65, 2.46, 38.53], [-0.24, 3.05, 38.54], [-3.56, 3.94, 38.15], [-1.16, 1.57, 38.15], [-9.29, 0.67, 37.78], [-2.08, 0.09, 37.76], [-1.24, 2.08, 36.43], [-3.67, 3.43, 36.43], [-0.43, 0.09, 35.08], [-2.83, 0.67, 35.09], [-1.35, 1.57, 34.7], [-3.75, 3.94, 34.7], [-2.27, 3.05, 34.33], [-9.48, 2.47, 34.31], [-3.84, 4.46, 32.98], [-1.45, 1.05, 32.98], [-3.05, 2.47, 31.59], [-0.66, 3.07, 31.6], [-3.98, 3.96, 31.25], [-1.57, 1.57, 31.23], [-0.06, 0.72, 30.89], [-2.48, 0.09, 30.85], [-1.6, 1.99, 29.45], [-4.15, 3.51, 29.54], [-0.81, 0.21, 27.66], [-3.3, 0.7, 28.16], [-1.85, 1.67, 27.69], [-4.25, 3.98, 27.76], [-2.7, 3.21, 27.54], [-0.31, 2.55, 27.25], [-2.49, 1.42, 26.01]], "largest_force_eV_per_A": 0.122}, "notes_on_the_results": {"warnings": ["AlF₃'s bare levels, and so the dipole, are those of its partly filled plane, and may be far from a real surface's. So may the line-up, where the crystals hardly bond."]}, "run_times": ["structure search with the learned potential PET-MAD and D3 (168 atoms): 486 s on 16 vCPUs (AMD EPYC).", "r²SCAN+rVV10 potentials and edges of a bulk crystal in our DFT code, 2 runs (6 to 8 atoms): 6 to 9 s each on 16 vCPUs (AMD EPYC, Intel Xeon).", "HSE06 band edges of a bulk crystal in our DFT code, 2 runs (6 to 8 atoms): 5 to 10 s each on 16 vCPUs (AMD EPYC, Intel Xeon).", "r²SCAN+rVV10 relaxation of a slab in our DFT code, 3 runs (72 to 168 atoms): 45 to 810 s each on 16 vCPUs (AMD EPYC).", "r²SCAN+rVV10 single point of a slab in our DFT code, 3 runs (72 to 168 atoms): 52 to 137 s each on 16 vCPUs (AMD EPYC, Intel Xeon)."]}